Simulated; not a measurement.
{"material": "amorphous Si₇₄Ta₁₉Y₇ oxynitride with 39% N", "family": "silicate, aluminate and oxynitride glasses", "design": {"Al": 0, "Mg": 0, "Sr": 0, "La": 0, "Y": 7, "Sc": 0, "Ta": 19, "Ti": 0, "nitrogen": 39}, "nominal_atomic_percent": {"Si": 27.17, "Ta": 6.97, "Y": 2.57, "O": 38.6, "N": 24.68}, "method": "One small cell of this glass, which a learned potential quenched from the melt. r²SCAN in the DFT code relaxed the atoms without spin, in a cell whose volume the potential had set, and HSE06 was run on the result. A gap lies between a cell's highest filled and lowest empty levels at Γ, so tail and defect states count. The formation energy is from the elements' crystals and O₂ and N₂ molecules, with no correction. The quench is many orders of magnitude faster than any real melt's, and the glass has no hydrogen or pores, so a deposited film may be denser or lighter. This composition may crystallise, unmix or lose nitrogen when it is really melted.", "check_against_measurements": "None of these values has been checked against measurements.", "atoms_in_the_cell": {"N": 20, "O": 32, "Si": 22, "Ta": 6, "Y": 2}, "shows_crystalline_order": false, "formation_energy_ev_per_atom": -2.15, "r2scan_gap_ev": 2.479, "hse06_gap_ev": 3.375, "relaxation": {"converged": true, "steps": 8, "energy_change_ev": -0.29, "largest_force_left_ev_per_angstrom": 0.053}, "structure_from_the_learned_potential": {"cubic_cell_side_angstrom": 10.312, "positions_angstrom": {"N": [[2.991, 7.046, 6.537], [2.306, 3.021, 0.139], [7.17, 8.916, 7.599], [0.66, 5.017, 9.032], [7.931, 2.609, 5.554], [6.706, 8.927, 0.274], [9.986, 3.888, 4.213], [4.176, 1.167, 8.818], [3.367, 7.167, 3.855], [9.386, 9.55, 1.613], [7.457, 9.832, 3.012], [4.072, 8.034, 1.093], [2.24, 5.499, 0.914], [5.973, 6.428, 3.766], [1.147, 6.126, 3.55], [4.752, 9.352, 3.33], [1.851, 2.217, 8.075], [1.952, 9.079, 2.252], [0.589, 7.476, 0.714], [2.267, 4.945, 5.444]], "O": [[10.011, 10.272, 4.202], [3.647, 0.62, 1.219], [5.671, 3.067, 10.065], [6.095, 6.266, 0.245], [7.914, 4.253, 2.393], [1.072, 0.048, 0.127], [2.32, 9.832, 8.288], [9.745, 4.478, 6.78], [9.733, 9.374, 6.603], [4.468, 9.661, 6.989], [5.094, 4.664, 1.902], [1.068, 8.089, 5.182], [5.615, 3.924, 4.598], [7.834, 7.214, 1.958], [5.942, 2.81, 7.518], [8.073, 4.979, 8.761], [2.261, 7.179, 9.081], [5.083, 5.433, 6.48], [7.677, 5.282, 5.519], [9.435, 6.998, 7.793], [6.296, 0.21, 5.395], [4.101, 1.923, 5.825], [6.942, 0.918, 9.113], [2.139, 3.6, 2.925], [5.707, 1.637, 3.479], [5.658, 8.024, 5.51], [3.234, 4.601, 8.111], [4.941, 7.602, 8.825], [1.721, 0.253, 5.795], [8.975, 9.314, 9.145], [0.02, 3.802, 1.491], [8.998, 1.831, 2.627]], "Si": [[3.372, 5.362, 6.633], [0.63, 9.118, 1.104], [1.917, 3.767, 8.813], [5.402, 7.77, 0.107], [3.62, 9.431, 1.962], [7.83, 8.791, 1.639], [2.09, 6.8, 4.959], [6.104, 5.387, 5.114], [9.499, 5.36, 8.123], [8.913, 8.533, 7.683], [5.669, 1.919, 8.899], [0.497, 9.56, 5.411], [1.292, 4.52, 4.111], [9.037, 0.246, 2.954], [4.908, 7.754, 4.062], [5.968, 9.263, 6.467], [6.04, 0.065, 3.687], [1.631, 3.988, 1.385], [8.823, 4.028, 5.524], [7.363, 9.669, 9.187], [1.282, 6.311, 10.037], [9.304, 3.42, 2.701]], "Ta": [[2.489, 1.127, 9.805], [3.318, 8.206, 7.994], [2.991, 1.025, 6.994], [6.108, 2.346, 5.533], [2.201, 7.053, 2.199], [6.659, 5.644, 2.092]], "Y": [[5.997, 4.885, 8.728], [4.62, 2.679, 1.791]]}}, "structure_relaxed_by_dft": {"cubic_cell_side_angstrom": 10.312, "positions_angstrom": {"N": [[3.009, 7.047, 6.564], [2.325, 3.022, 0.121], [7.169, 8.937, 7.574], [0.672, 5.032, 9.016], [7.911, 2.679, 5.572], [6.724, 8.907, 0.253], [10.011, 3.869, 4.216], [4.17, 1.101, 8.813], [3.381, 7.163, 3.883], [9.388, 9.544, 1.619], [7.441, 9.857, 2.98], [4.06, 8.04, 1.098], [2.213, 5.484, 0.924], [5.963, 6.399, 3.756], [1.131, 6.12, 3.548], [4.756, 9.356, 3.307], [1.816, 2.235, 8.062], [1.926, 9.066, 2.3], [0.615, 7.467, 0.72], [2.281, 4.973, 5.449]], "O": [[9.992, 10.258, 4.19], [3.617, 0.628, 1.225], [5.629, 3.037, 10.071], [6.068, 6.249, 0.279], [7.936, 4.261, 2.443], [1.105, 0.029, 0.155], [2.271, 9.828, 8.257], [9.78, 4.514, 6.77], [9.721, 9.406, 6.585], [4.465, 9.651, 6.963], [5.132, 4.623, 1.947], [1.056, 8.068, 5.203], [5.616, 3.899, 4.635], [7.804, 7.227, 1.976], [5.976, 2.772, 7.534], [8.081, 5.011, 8.734], [2.286, 7.188, 9.114], [5.12, 5.433, 6.496], [7.703, 5.295, 5.495], [9.444, 7.023, 7.779], [6.304, 0.2, 5.364], [4.052, 2.004, 5.893], [6.923, 0.905, 9.129], [2.164, 3.598, 2.915], [5.69, 1.653, 3.464], [5.689, 8.021, 5.472], [3.275, 4.58, 8.11], [4.949, 7.634, 8.839], [1.722, 0.25, 5.728], [8.972, 9.334, 9.115], [0.017, 3.771, 1.494], [8.978, 1.827, 2.632]], "Si": [[3.397, 5.368, 6.647], [0.641, 9.098, 1.126], [1.936, 3.772, 8.82], [5.394, 7.77, 0.128], [3.577, 9.432, 1.969], [7.834, 8.797, 1.629], [2.113, 6.817, 4.976], [6.123, 5.365, 5.112], [9.516, 5.389, 8.111], [8.915, 8.556, 7.665], [5.645, 1.891, 8.9], [0.492, 9.549, 5.39], [1.319, 4.523, 4.111], [9.025, 0.24, 2.946], [4.911, 7.768, 4.037], [5.955, 9.259, 6.441], [6.025, 0.08, 3.658], [1.625, 3.971, 1.376], [8.867, 4.061, 5.52], [7.359, 9.667, 9.166], [1.297, 6.312, 10.043], [9.311, 3.403, 2.709]], "Ta": [[2.477, 1.099, 9.78], [3.311, 8.232, 8.007], [2.941, 1.05, 6.958], [6.133, 2.321, 5.536], [2.178, 7.018, 2.215], [6.679, 5.636, 2.111]], "Y": [[6.008, 4.873, 8.759], [4.537, 2.697, 1.801]]}}, "run_times": ["a learned potential's quench at 7 K/ps in LAMMPS, 4 melts to a run, 4 runs (398 to 403 atoms): 3,287 to 3,495 s each on 4 vCPUs (AMD EPYC, Intel Xeon).", "a learned potential's quench of 6 small cells in LAMMPS (82 atoms): 223 s on 4 vCPUs (AMD EPYC).", "r²SCAN relaxation, 6 runs (76 to 82 atoms): 25 to 60 s each on 16 vCPUs (AMD EPYC, Intel Xeon).", "r²SCAN single point, 6 runs (76 to 82 atoms): 5 to 22 s each on 16 vCPUs (AMD EPYC, Intel Xeon).", "HSE06 single point, 6 runs (76 to 82 atoms): 12 to 19 s each on 16 vCPUs (AMD EPYC, Intel Xeon)."]}